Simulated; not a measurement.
{"subject": "Diffusion of H as an interstitial along the coincidence interface of RuAl(110) with Ta-terminated WC-type TaN(0001)", "series": ["Interstitials diffusing along the coincidence interface of RuAl(110) with Ta-terminated WC-type TaN(0001), in which the moving element changes", "Diffusion of H as an interstitial along interfaces of RuAl (CsCl type), in which the liner or cap changes"], "method": "Plane-wave PAW r²SCAN, at a cutoff of 510 eV, with no spin–orbit coupling, zero-point energy, tunnelling or entropy. The periodic cell has 284 sites and one defect, 10.3 Å from its images. Its size is fixed, as are the atoms at its second interface, 13.0 Å away through the RuAl and 11.0 Å on the other side. The perfect crystal's cell has 128 sites, and meshes that are about as dense. A learned potential proposed the defect's forms and the hops between them, some of several atoms at once, from 4.5 Å into the RuAl, where heights are negative, to 1.0 Å beyond the interface. The guest wasn't tried on the sites of the TaN or inside that, where it may lie lower. An optimiser of ours then relaxed on r²SCAN's forces the forms that might be lowest, and the forms and saddles of the lowest routes, aiming at 0.03 eV/Å, on 3 k-points and with a Gaussian smearing of 0.25 eV. Those runs had no spin. Hops in which atoms pass from site to site in a ring round the cell, or that take an antisite about half its width from the rest of the defect, were left out. Each relaxed hop was traced from end to end, in steps that move no atom by more than about 0.7 Å, so a short one may have no points but its ends and its top. No frequencies were calculated. Each energy is a single point on 18 k-points, with a search for lower electronic states, extrapolated from a smearing of 0.15 eV. There the program solves a few k-points and interpolates to the rest, and the search's trials take a coarser mesh. The other methods are such single points on r²SCAN's deciding structures, on 18 k-points, scaled to their own volume of RuAl: PBEsol (480 eV, lengths × 0.9975) and RPBE (480 eV, lengths × 1.0131). Lengths, charges and moments are r²SCAN's. A route is a chain of hops that carries H on without end, at least partly along the named direction, and its migration barrier is its highest point over that defect's lowest form. Each migration barrier counts from the lowest state in its own cell, so where the interface binds the mover it can have a higher one than the crystal and still carry more.", "known_errors": "In random cases without a gap, a second search, twice as hard and on another potential, changed the easiest direction's value by 0.03 eV on average (2% of the mean value), and by over 0.1 eV in 4 of 32, and the other direction's by 0.02 eV on average (1% of the mean value), and by over 0.1 eV in 3 of 32. In tests, mostly of metals' grain boundaries, a new search in a cell of about twice the area changed the easiest direction's value by 0.15 eV on average (8% of the mean value), and by over 0.1 eV in 7 of 12, and the other direction's by 0.13 eV on average (6% of the mean value), and by over 0.1 eV in 3 of 11. One ordered boundary or interface at 0 K isn't a real one, which is more disordered and has many routes.", "lab_check": "This sort missed its lab check, of activation energies along wires' interfaces. Differences between liners or caps were off by 0.39 eV, or 128% of their measured size. Real liners and caps are often amorphous, and ours are crystals.", "clean_interface": {"method": "r²SCAN", "surface_cells_of_wire_and_partner": [6, 10], "angle_between_their_shortest_lattice_vectors_deg": 24.7, "wire_strain_percent": 0, "partner_principal_strains_percent": [1.6, -0.5], "wire_thickness_A": 13.0, "partner_thickness_A": 11.1, "wire_atoms_in_a_full_layer": 24, "wire_atoms_added_at_the_interface": 0, "wires_outer_layers": [{"atoms": 24, "spacing_from_the_partners_first_layer_A": 2.37}], "pairs_across_the_interface": {"Al-N": {"shortest_A": 3.94}, "Al-Ta": {"shortest_A": 2.65, "within_3.49_A": {"pairs_per_nm2": 17.2, "mean_A": 2.93}}, "Ru-N": {"shortest_A": 3.7}, "Ru-Ta": {"shortest_A": 2.45, "within_3.79_A": {"pairs_per_nm2": 31.8, "mean_A": 3.04}}}, "work_of_separation_J_m2": 5.07, "work_of_parting_one_layer_within_the_wire_J_m2": 4.23, "found_by": "learned potentials' searches over translations and the number of the wire's formula units, with the lowest forms relaxed in r²SCAN. The orientation and termination were chosen, and the interface was kept sharp."}, "in_the_perfect_crystal": [{"defect": "H as an interstitial", "searched": {"PET-MAD": {"starts": 19, "forms": 1, "paths": 26}, "r²SCAN": {"forms": 1, "paths": 1, "further_tops_looked_at": 5}}, "forms": [{"form": "A", "H": {"neighbours_A": {"Ru": [1.67, 1.67], "Al": [1.84, 1.84]}, "next_atom_beyond_those_A": 2.61, "Voronoi_volume_A3": 7.5, "Bader_charge_e": -0.55}, "over_the_lowest_form_eV": {"r²SCAN": 0.0}}], "main_hops": [{"hop": 1, "between_forms": ["A", "A"], "atoms_that_move_A": [["H", 2.98]], "H_at_the_top": {"neighbours_A": {"Ru": [1.68, 2.09, 2.1], "Al": [1.77, 1.77]}, "next_atom_beyond_those_A": 2.53, "Voronoi_volume_A3": 7.5, "Bader_charge_e": -0.6}, "top_over_its_two_ends_eV": {"r²SCAN": [0.2, 0.2]}, "top_over_the_lowest_form_eV": {"r²SCAN": 0.2}}], "lowest_route_in_any_direction": {"hops_in_a_repeat": 1, "repeat_A": 2.98, "highest_hop": 1, "migration_barrier_eV": {"r²SCAN": 0.2, "PBEsol": 0.19, "RPBE": 0.19}}}], "at_the_interface": [{"defect": "H as an interstitial", "searched": {"PET-MAD": {"starts": 224, "forms": 115, "paths": 1002}, "r²SCAN": {"forms": 9, "paths": 6, "further_tops_looked_at": 15}}, "forms": [{"form": "A", "H": {"height_A": 0.55, "neighbours_A": {"Ta": [1.89, 1.9, 1.9]}, "next_atom_beyond_those_A": 2.35, "Voronoi_volume_A3": 9.7, "Bader_charge_e": -0.66}, "over_the_lowest_form_eV": {"r²SCAN": 0.0}}, {"form": "B", "H": {"height_A": 0.62, "neighbours_A": {"Ta": [1.87, 1.88, 1.88], "Al": [2.13]}, "next_atom_beyond_those_A": 2.63, "Voronoi_volume_A3": 9.5, "Bader_charge_e": -0.71}, "over_the_lowest_form_eV": {"r²SCAN": 0.02}}, {"form": "C", "H": {"height_A": -4.34, "neighbours_A": {"Ru": [1.67, 1.68], "Al": [1.85, 1.86]}, "next_atom_beyond_those_A": 2.67, "Voronoi_volume_A3": 7.7, "Bader_charge_e": -0.53}, "over_the_lowest_form_eV": {"r²SCAN": 0.36}}, {"form": "D", "H": {"height_A": -4.77, "neighbours_A": {"Ru": [1.67, 1.67], "Al": [1.85, 1.86]}, "next_atom_beyond_those_A": 2.64, "Voronoi_volume_A3": 7.7, "Bader_charge_e": -0.54}, "over_the_lowest_form_eV": {"r²SCAN": 0.37}}, {"form": "E", "H": {"height_A": -3.89, "neighbours_A": {"Ru": [1.68, 1.68], "Al": [1.85, 1.86]}, "next_atom_beyond_those_A": 2.63, "Voronoi_volume_A3": 7.7, "Bader_charge_e": -0.55}, "over_the_lowest_form_eV": {"r²SCAN": 0.38}}, {"form": "F", "H": {"height_A": -4.34, "neighbours_A": {"Ru": [1.67, 1.67], "Al": [1.86, 1.86]}, "next_atom_beyond_those_A": 2.57, "Voronoi_volume_A3": 7.7, "Bader_charge_e": -0.54}, "over_the_lowest_form_eV": {"r²SCAN": 0.41}}, {"form": "G", "H": {"height_A": -4.38, "neighbours_A": {"Ru": [1.67, 1.69], "Al": [1.84, 1.84]}, "next_atom_beyond_those_A": 2.64, "Voronoi_volume_A3": 7.6, "Bader_charge_e": -0.55}, "over_the_lowest_form_eV": {"r²SCAN": 0.41}}, {"form": "H", "H": {"height_A": -3.88, "neighbours_A": {"Ru": [1.67, 1.69], "Al": [1.83, 1.85]}, "next_atom_beyond_those_A": 2.64, "Voronoi_volume_A3": 7.7, "Bader_charge_e": -0.55}, "over_the_lowest_form_eV": {"r²SCAN": 0.43}}], "main_hops": [{"hop": 1, "between_forms": ["H", "G"], "atoms_that_move_A": [["H", 1.04]], "H_at_the_top": {"height_A": -4.14, "neighbours_A": {"Ru": [1.63, 1.64], "Al": [1.79]}, "next_atom_beyond_those_A": 2.22, "Voronoi_volume_A3": 7.8, "Bader_charge_e": -0.51}, "top_over_its_two_ends_eV": {"r²SCAN": [0.09, 0.1]}, "top_over_the_lowest_form_eV": {"r²SCAN": 0.52}}, {"hop": 2, "between_forms": ["E", "H"], "atoms_that_move_A": [["H", 1.07]], "H_at_the_top": {"height_A": -3.76, "neighbours_A": {"Ru": [1.68, 2.04, 2.1], "Al": [1.79, 1.8]}, "next_atom_beyond_those_A": 2.71, "Voronoi_volume_A3": 7.7, "Bader_charge_e": -0.59}, "top_over_its_two_ends_eV": {"r²SCAN": [0.14, 0.09]}, "top_over_the_lowest_form_eV": {"r²SCAN": 0.52}}, {"hop": 3, "between_forms": ["G", "C"], "atoms_that_move_A": [["H", 1.55]], "H_at_the_top": {"height_A": -4.55, "neighbours_A": {"Ru": [1.69], "Al": [1.79, 1.79]}, "next_atom_beyond_those_A": 2.1, "Voronoi_volume_A3": 7.6, "Bader_charge_e": -0.58}, "top_over_its_two_ends_eV": {"r²SCAN": [0.11, 0.16]}, "top_over_the_lowest_form_eV": {"r²SCAN": 0.53}}, {"hop": 4, "between_forms": ["D", "F"], "atoms_that_move_A": [["H", 1.78]], "H_at_the_top": {"height_A": -4.9, "neighbours_A": {"Ru": [1.68, 2.08, 2.1], "Al": [1.79, 1.8]}, "next_atom_beyond_those_A": 2.65, "Voronoi_volume_A3": 7.7, "Bader_charge_e": -0.58}, "top_over_its_two_ends_eV": {"r²SCAN": [0.18, 0.13]}, "top_over_the_lowest_form_eV": {"r²SCAN": 0.55}}], "lowest_route_along_[001]": {"hops_in_a_repeat": 6, "repeat_A": {"[001]": 2.98, "[1-10]": 4.22}, "highest_hop": 4, "migration_barrier_eV": {"r²SCAN": 0.55, "PBEsol": 0.53, "RPBE": 0.54}}, "lowest_route_along_[1-10]": {"hops_in_a_repeat": 6, "repeat_A": {"[001]": 2.98, "[1-10]": 4.22}, "highest_hop": 4, "migration_barrier_eV": {"r²SCAN": 0.55, "PBEsol": 0.53, "RPBE": 0.54}}}], "result": {"in the perfect crystal": {"migration_barrier_eV": {"r²SCAN": 0.2, "PBEsol": 0.19, "RPBE": 0.19}}, "along [001]": {"migration_barrier_eV": {"r²SCAN": 0.55, "PBEsol": 0.53, "RPBE": 0.54}}, "along [1-10]": {"migration_barrier_eV": {"r²SCAN": 0.55, "PBEsol": 0.53, "RPBE": 0.54}}, "segregation_energy_eV_negative_if_bound": {"r²SCAN": -0.42, "PBEsol": -0.42, "RPBE": -0.41}, "easiest_top_over_the_lowest_state_in_the_perfect_crystal_eV": {"r²SCAN": 0.13, "PBEsol": 0.11, "RPBE": 0.13}, "easiest_direction_less_the_perfect_crystal_eV": {"r²SCAN": 0.35, "PBEsol": 0.35, "RPBE": 0.35}, "agreement": "The methods agree on the sign. In r²SCAN, PBEsol and RPBE the migration barrier is higher along the interface. They span 0.00 eV, or 0% of the largest.", "with_the_segregation_energy_counted": {"about": "That difference plus the segregation energy is the change in the activation energy of the flux that this defect carries, while it's dilute and in equilibrium with the perfect crystal. A strongly bound one soon fills its sites, and then gains less. Another defect may carry more.", "easiest_direction_less_the_perfect_crystal_eV": {"r²SCAN": -0.07, "PBEsol": -0.07, "RPBE": -0.07}, "agreement": "The methods agree on the sign. In r²SCAN, PBEsol and RPBE that flux has a lower activation energy along the interface. They span 0.00 eV, or 0% of the largest."}, "log10_rates": {"about": "The common logarithm of (kT/h) exp(−E/kT), per second, with that migration barrier as E. The prefactor is assumed, and entropies and correlation are left out, so it may be off by a few powers of ten. It's for a defect that is already there.", "at_100_C": {"easiest direction": {"r²SCAN": 5.5, "PBEsol": 5.7, "RPBE": 5.6, "spread": 0.2}, "perfect crystal": {"r²SCAN": 10.2, "PBEsol": 10.3, "RPBE": 10.3, "spread": 0.1}}, "at_400_C": {"easiest direction": {"r²SCAN": 9.0, "PBEsol": 9.2, "RPBE": 9.1, "spread": 0.2}, "perfect crystal": {"r²SCAN": 11.6, "PBEsol": 11.7, "RPBE": 11.7, "spread": 0.1}}}}, "structures": {"of": "H as an interstitial, at the interface, relaxed in r²SCAN", "cell_A": [[5.9655, 8.4365, 0.0], [-11.931, 8.4365, 0.0], [0.6049, -0.4314, 24.0188]], "interface_at_z_A": 12.01, "symbols": "Ru Al Ru Al Ru Al Ru Al Ru Al Ru Al N N N N N N N N N N Ta Ta Ta Ta Ta Ta Ta Ta Ta Ta Ru Al Ru Al Ru Al Ru Al Ru Al Ru Al N N N N N N N N N N Ta Ta Ta Ta Ta Ta Ta Ta Ta Ta Ru Al Ru Al Ru Al Ru Al Ru Al Ru Al Ru Al Ru Al Ru Al Ru Al Ru Al Ru Al Ru Al Ru Al Ru Al Ru Al Ru Al Ru Al Ru Al Ru Al Ru Al Ru Al Ru Al Ru Al Ru Al Ru Al Ru Al Ru Al Ru Al Ru Al Ta Ta Ta Ta Ta Ta Ta Ta Ta Ta N N N N N N N N N N Ta Ta Ta Ta Ta Ta Ta Ta Ta Ta N N N N N N N N N N Ta Ta Ta Ta Ta Ta Ta Ta Ta Ta Ru Al Ru Al Ru Al Ru Al Ru Al Ru Al Ru Al Ru Al Ru Al Ru Al Ru Al Ru Al Ru Al Ru Al Ru Al Ru Al Ru Al Ru Al Ru Al Ru Al Ru Al Ru Al Ru Al Ru Al Ru Al Ru Al Ru Al Ru Al Ru Al Ru Al Ta Ta Ta Ta Ta Ta Ta Ta Ta Ta N N N N N N N N N N Ta Ta Ta Ta Ta Ta Ta Ta Ta Ta N N N N N N N N N N Ta Ta Ta Ta Ta Ta Ta Ta Ta Ta H", "lowest_form_A": [[-9.37, 7.98, 0.03], [-7.83, 10.12, 0.5], [-2.6, 7.62, 24.01], [-4.74, 5.96, 0.29], [-6.54, 7.94, 0.08], [-7.87, 5.76, 0.23], [-3.02, 3.96, 0.14], [-1.65, 6.1, 0.28], [2.67, 3.87, 0.05], [1.2, 1.73, 0.28], [-0.2, 3.88, 0.05], [-1.74, 1.77, 0.51], [2.99, 4.18, 20.41], [0.58, 5.85, 20.42], [-1.83, 7.57, 20.38], [-7.12, 5.09, 20.33], [-9.5, 6.76, 20.38], [0.29, 2.91, 20.41], [-2.12, 4.57, 20.39], [-4.45, 6.33, 20.36], [-6.8, 8.03, 20.37], [-9.22, 9.69, 20.4], [2.0, 2.8, 21.87], [-0.46, 4.38, 21.86], [-2.8, 6.12, 21.86], [-5.07, 7.92, 21.83], [-7.5, 9.58, 21.88], [-0.7, 1.5, 21.91], [-3.19, 3.16, 21.86], [-5.48, 4.96, 21.84], [-7.74, 6.66, 21.81], [-10.17, 8.26, 21.85], [-6.39, 12.2, 0.03], [-4.85, 14.34, 0.5], [0.38, 11.84, 24.01], [-1.76, 10.18, 0.29], [-3.55, 12.16, 0.08], [-4.89, 9.98, 0.23], [-0.04, 8.18, 0.14], [1.33, 10.32, 0.28], [5.66, 8.09, 0.05], [4.18, 5.95, 0.28], [2.78, 8.1, 0.05], [1.24, 5.99, 0.51], [5.98, 8.4, 20.41], [3.56, 10.07, 20.42], [1.15, 11.79, 20.38], [-4.14, 9.3, 20.33], [-6.51, 10.98, 20.38], [3.27, 7.13, 20.41], [0.86, 8.79, 20.39], [-1.47, 10.55, 20.36], [-3.82, 12.25, 20.37], [-6.24, 13.91, 20.4], [4.99, 7.02, 21.87], [2.52, 8.59, 21.86], [0.18, 10.34, 21.86], [-2.09, 12.14, 21.83], [-4.52, 13.8, 21.88], [2.28, 5.71, 21.91], [-0.21, 7.38, 21.86], [-2.5, 9.18, 21.84], [-4.76, 10.88, 21.81], [-7.19, 12.48, 21.85], [-9.31, 10.16, 2.39], [-10.76, 8.02, 2.33], [-6.28, 5.93, 2.28], [-4.78, 8.02, 2.27], [-6.26, 10.12, 2.34], [-7.82, 8.03, 2.36], [-3.24, 5.97, 2.32], [-4.74, 3.88, 2.29], [-0.24, 1.74, 2.41], [1.21, 3.88, 2.36], [-0.29, 5.99, 2.38], [-1.72, 3.86, 2.39], [2.69, 3.84, 4.46], [1.19, 1.74, 4.54], [-6.25, 8.04, 4.41], [-7.75, 5.93, 4.45], [-9.26, 8.05, 4.43], [-7.75, 10.15, 4.46], [-3.27, 8.05, 4.41], [-4.77, 5.94, 4.43], [-0.29, 3.86, 4.48], [-1.78, 1.75, 4.51], [-3.27, 3.85, 4.45], [-1.78, 5.96, 4.5], [-0.3, 1.75, 6.62], [1.2, 3.85, 6.57], [-6.26, 10.15, 6.56], [-7.75, 8.05, 6.48], [-9.22, 10.18, 6.58], [-10.72, 8.07, 6.55], [-6.27, 5.93, 6.55], [-4.77, 8.04, 6.53], [-0.29, 5.96, 6.62], [-1.79, 3.86, 6.6], [-3.29, 5.94, 6.59], [-4.77, 3.83, 6.55], [-0.26, 3.87, 8.72], [-1.76, 1.78, 8.76], [-9.19, 8.05, 8.63], [-7.73, 10.2, 8.69], [2.7, 3.88, 8.67], [1.26, 1.75, 8.66], [-6.32, 8.05, 8.62], [-7.76, 5.9, 8.67], [-3.3, 3.84, 8.74], [-1.79, 5.92, 8.74], [-3.28, 8.0, 8.68], [-4.84, 5.92, 8.64], [-0.22, 5.95, 11.04], [-1.76, 3.86, 10.74], [-9.15, 10.2, 10.99], [-10.69, 8.1, 10.53], [-0.04, 1.86, 10.92], [1.34, 4.0, 10.77], [-6.27, 10.2, 10.98], [-7.74, 8.06, 10.74], [-3.56, 5.82, 10.92], [-4.89, 3.65, 10.78], [-6.39, 5.86, 10.99], [-4.86, 8.02, 10.51], [1.92, 2.69, 13.21], [-0.4, 4.41, 13.2], [-2.66, 6.17, 13.22], [-5.16, 7.9, 13.17], [-7.55, 9.57, 13.18], [-0.8, 1.46, 13.21], [-3.09, 3.25, 13.21], [-5.35, 4.97, 13.22], [-7.8, 6.58, 13.18], [-10.25, 8.25, 13.15], [2.96, 4.17, 14.65], [0.56, 5.87, 14.68], [-4.73, 3.39, 14.71], [-7.11, 5.08, 14.65], [-6.55, 10.94, 14.64], [0.26, 2.88, 14.68], [-2.07, 4.62, 14.69], [-4.42, 6.34, 14.66], [-6.84, 8.01, 14.64], [-9.26, 9.67, 14.65], [1.98, 2.78, 16.09], [-0.4, 4.46, 16.1], [-2.76, 6.18, 16.1], [-5.14, 7.88, 16.06], [-7.55, 9.55, 16.07], [-0.7, 1.5, 16.1], [-3.07, 3.21, 16.1], [-5.44, 4.93, 16.09], [-7.84, 6.61, 16.07], [-10.24, 8.26, 16.07], [2.99, 4.18, 17.53], [0.6, 5.87, 17.54], [-1.78, 7.58, 17.53], [-7.14, 5.06, 17.5], [-6.55, 10.96, 17.51], [0.29, 2.91, 17.54], [-2.08, 4.61, 17.54], [-4.46, 6.33, 17.52], [-6.84, 8.02, 17.51], [-9.24, 9.68, 17.52], [1.99, 2.78, 18.98], [-0.4, 4.46, 18.98], [-2.78, 6.16, 18.97], [-5.14, 7.88, 18.94], [-7.53, 9.56, 18.97], [-0.7, 1.5, 19.0], [-3.09, 3.19, 18.98], [-5.45, 4.92, 18.95], [-7.83, 6.62, 18.94], [-10.23, 8.28, 18.96], [-6.32, 14.38, 2.39], [-7.77, 12.24, 2.33], [-3.3, 10.15, 2.28], [-1.79, 12.24, 2.27], [-3.28, 14.34, 2.34], [-4.84, 12.25, 2.36], [-0.26, 10.19, 2.32], [-1.76, 8.1, 2.29], [2.74, 5.96, 2.41], [4.19, 8.1, 2.36], [2.69, 10.21, 2.38], [1.26, 8.08, 2.39], [5.68, 8.06, 4.46], [4.17, 5.96, 4.54], [-3.27, 12.26, 4.41], [-4.77, 10.15, 4.45], [-6.28, 12.26, 4.43], [-4.77, 14.37, 4.46], [-0.29, 12.27, 4.41], [-1.78, 10.16, 4.43], [2.7, 8.08, 4.48], [1.21, 5.96, 4.51], [-0.29, 8.07, 4.45], [1.2, 10.18, 4.5], [2.68, 5.97, 6.62], [4.18, 8.07, 6.57], [-3.28, 14.37, 6.56], [-4.77, 12.26, 6.49], [-6.24, 14.4, 6.58], [-7.74, 12.29, 6.55], [-3.28, 10.15, 6.55], [-1.79, 12.26, 6.52], [2.7, 10.18, 6.62], [1.2, 8.07, 6.6], [-0.3, 10.16, 6.59], [-1.79, 8.04, 6.55], [2.72, 8.09, 8.72], [1.22, 5.99, 8.76], [-6.21, 12.27, 8.63], [-4.75, 14.42, 8.69], [5.68, 8.1, 8.67], [4.25, 5.97, 8.66], [-3.34, 12.26, 8.62], [-4.78, 10.12, 8.67], [-0.31, 8.06, 8.73], [1.19, 10.14, 8.74], [-0.3, 12.22, 8.67], [-1.86, 10.14, 8.65], [2.75, 10.16, 11.04], [1.22, 8.08, 10.74], [-6.16, 14.42, 10.99], [-7.71, 12.32, 10.53], [2.94, 6.08, 10.91], [4.32, 8.22, 10.77], [-3.29, 14.42, 10.98], [-4.76, 12.28, 10.74], [-0.57, 10.06, 10.93], [-1.86, 7.88, 10.76], [-3.4, 10.1, 10.98], [-1.86, 12.23, 10.51], [4.9, 6.91, 13.21], [2.57, 8.64, 13.21], [0.31, 10.45, 13.21], [-2.12, 12.12, 13.15], [-4.56, 13.78, 13.18], [2.18, 5.69, 13.21], [-0.1, 7.48, 13.21], [-2.33, 9.23, 13.23], [-4.8, 10.8, 13.18], [-7.26, 12.47, 13.15], [5.95, 8.39, 14.66], [3.54, 10.08, 14.69], [-1.75, 7.61, 14.7], [-4.13, 9.3, 14.65], [-3.57, 15.16, 14.64], [3.24, 7.1, 14.68], [0.92, 8.85, 14.69], [-1.43, 10.56, 14.66], [-3.85, 12.23, 14.64], [-6.27, 13.89, 14.65], [4.96, 6.99, 16.09], [2.58, 8.68, 16.1], [0.22, 10.4, 16.1], [-2.16, 12.1, 16.06], [-4.57, 13.76, 16.07], [2.28, 5.72, 16.1], [-0.09, 7.43, 16.1], [-2.46, 9.14, 16.09], [-4.85, 10.83, 16.06], [-7.26, 12.48, 16.06], [5.97, 8.4, 17.53], [3.58, 10.09, 17.54], [1.2, 11.8, 17.53], [-4.16, 9.28, 17.5], [-3.57, 15.17, 17.51], [3.28, 7.13, 17.54], [0.9, 8.83, 17.54], [-1.47, 10.55, 17.51], [-3.86, 12.24, 17.5], [-6.25, 13.89, 17.52], [4.97, 7.0, 18.98], [2.58, 8.68, 18.98], [0.2, 10.38, 18.97], [-2.16, 12.1, 18.94], [-4.55, 13.78, 18.97], [2.28, 5.72, 19.0], [-0.11, 7.41, 18.98], [-2.47, 9.14, 18.95], [-4.85, 10.83, 18.94], [-7.25, 12.5, 18.96], [-3.37, 7.79, 12.56]], "top_of_the_easiest_route_A": [[-9.37, 7.98, 0.03], [-7.83, 10.12, 0.5], [-2.6, 7.62, 24.01], [-4.74, 5.96, 0.29], [-6.54, 7.94, 0.08], [-7.87, 5.76, 0.23], [-3.02, 3.96, 0.14], [-1.65, 6.1, 0.28], [2.67, 3.87, 0.05], [1.2, 1.73, 0.28], [-0.2, 3.88, 0.05], [-1.74, 1.77, 0.51], [2.99, 4.18, 20.41], [0.58, 5.85, 20.42], [-1.83, 7.57, 20.38], [-7.12, 5.09, 20.33], [-9.5, 6.76, 20.38], [0.29, 2.91, 20.41], [-2.12, 4.57, 20.39], [-4.45, 6.33, 20.36], [-6.8, 8.03, 20.37], [-9.22, 9.69, 20.4], [2.0, 2.8, 21.87], [-0.46, 4.38, 21.86], [-2.8, 6.12, 21.86], [-5.07, 7.92, 21.83], [-7.5, 9.58, 21.88], [-0.7, 1.5, 21.91], [-3.19, 3.16, 21.86], [-5.48, 4.96, 21.84], [-7.74, 6.66, 21.81], [-10.17, 8.26, 21.85], [-6.39, 12.2, 0.03], [-4.85, 14.34, 0.5], [0.38, 11.84, 24.01], [-1.76, 10.18, 0.29], [-3.55, 12.16, 0.08], [-4.89, 9.98, 0.23], [-0.04, 8.18, 0.14], [1.33, 10.32, 0.28], [5.66, 8.09, 0.05], [4.18, 5.95, 0.28], [2.78, 8.1, 0.05], [1.24, 5.99, 0.51], [5.98, 8.4, 20.41], [3.56, 10.07, 20.42], [1.15, 11.79, 20.38], [-4.14, 9.3, 20.33], [-6.51, 10.98, 20.38], [3.27, 7.13, 20.41], [0.86, 8.79, 20.39], [-1.47, 10.55, 20.36], [-3.82, 12.25, 20.37], [-6.24, 13.91, 20.4], [4.99, 7.02, 21.87], [2.52, 8.59, 21.86], [0.18, 10.34, 21.86], [-2.09, 12.14, 21.83], [-4.52, 13.8, 21.88], [2.28, 5.71, 21.91], [-0.21, 7.38, 21.86], [-2.5, 9.18, 21.84], [-4.76, 10.88, 21.81], [-7.19, 12.48, 21.85], [-9.31, 10.16, 2.39], [-10.76, 8.02, 2.33], [-6.28, 5.93, 2.28], [-4.78, 8.02, 2.27], [-6.26, 10.12, 2.34], [-7.82, 8.03, 2.36], [-3.24, 5.97, 2.32], [-4.73, 3.88, 2.29], [-0.24, 1.74, 2.41], [1.23, 3.88, 2.34], [-0.29, 5.99, 2.38], [-1.73, 3.86, 2.39], [2.7, 3.85, 4.46], [1.2, 1.74, 4.53], [-6.25, 8.03, 4.41], [-7.76, 5.94, 4.44], [-9.26, 8.04, 4.43], [-7.75, 10.15, 4.46], [-3.28, 8.03, 4.42], [-4.78, 5.93, 4.43], [-0.26, 3.86, 4.44], [-1.77, 1.76, 4.51], [-3.27, 3.85, 4.46], [-1.77, 5.96, 4.51], [-0.27, 1.74, 6.62], [1.22, 3.86, 6.56], [-6.26, 10.15, 6.56], [-7.76, 8.05, 6.49], [-9.22, 10.18, 6.58], [-10.72, 8.06, 6.55], [-6.29, 5.94, 6.55], [-4.76, 8.02, 6.53], [-0.26, 5.99, 6.63], [-1.59, 3.86, 6.56], [-3.29, 5.87, 6.6], [-4.97, 3.82, 6.48], [-0.25, 3.87, 8.74], [-1.75, 1.78, 8.76], [-9.19, 8.05, 8.63], [-7.73, 10.2, 8.69], [2.7, 3.88, 8.67], [1.27, 1.75, 8.67], [-6.32, 8.04, 8.62], [-7.77, 5.9, 8.68], [-3.3, 3.84, 8.79], [-1.78, 5.92, 8.75], [-3.28, 7.99, 8.68], [-4.86, 5.92, 8.65], [-0.22, 5.95, 11.05], [-1.74, 3.86, 10.76], [-9.14, 10.2, 10.99], [-10.69, 8.1, 10.53], [-0.03, 1.86, 10.92], [1.35, 4.0, 10.78], [-6.27, 10.2, 10.98], [-7.74, 8.06, 10.74], [-3.56, 5.83, 10.93], [-4.92, 3.64, 10.81], [-6.39, 5.86, 10.99], [-4.85, 8.01, 10.52], [1.92, 2.69, 13.21], [-0.41, 4.43, 13.21], [-2.68, 6.22, 13.21], [-5.11, 7.9, 13.15], [-7.54, 9.56, 13.18], [-0.8, 1.47, 13.21], [-3.09, 3.26, 13.21], [-5.36, 4.97, 13.23], [-7.79, 6.59, 13.18], [-10.25, 8.25, 13.15], [2.96, 4.17, 14.65], [0.56, 5.87, 14.69], [-4.74, 3.39, 14.71], [-7.11, 5.08, 14.65], [-6.55, 10.94, 14.64], [0.26, 2.88, 14.68], [-2.07, 4.63, 14.69], [-4.41, 6.34, 14.66], [-6.83, 8.01, 14.64], [-9.26, 9.67, 14.65], [1.98, 2.78, 16.09], [-0.4, 4.46, 16.1], [-2.76, 6.18, 16.1], [-5.14, 7.88, 16.06], [-7.55, 9.55, 16.07], [-0.71, 1.5, 16.1], [-3.07, 3.22, 16.1], [-5.44, 4.93, 16.09], [-7.84, 6.61, 16.07], [-10.24, 8.26, 16.06], [2.99, 4.18, 17.53], [0.6, 5.87, 17.54], [-1.78, 7.58, 17.53], [-7.14, 5.06, 17.5], [-6.55, 10.96, 17.51], [0.29, 2.91, 17.54], [-2.08, 4.61, 17.54], [-4.46, 6.33, 17.52], [-6.84, 8.02, 17.51], [-9.24, 9.68, 17.52], [1.99, 2.78, 18.98], [-0.4, 4.46, 18.98], [-2.78, 6.16, 18.97], [-5.14, 7.88, 18.94], [-7.53, 9.56, 18.97], [-0.7, 1.5, 19.0], [-3.09, 3.19, 18.98], [-5.45, 4.92, 18.95], [-7.83, 6.62, 18.94], [-10.23, 8.28, 18.96], [-6.32, 14.38, 2.39], [-7.77, 12.24, 2.33], [-3.3, 10.14, 2.28], [-1.81, 12.24, 2.25], [-3.28, 14.34, 2.33], [-4.84, 12.25, 2.36], [-0.26, 10.19, 2.32], [-1.76, 8.1, 2.29], [2.74, 5.96, 2.41], [4.2, 8.1, 2.36], [2.69, 10.21, 2.39], [1.26, 8.08, 2.39], [5.68, 8.06, 4.46], [4.18, 5.97, 4.54], [-3.28, 12.25, 4.41], [-4.77, 10.14, 4.45], [-6.28, 12.26, 4.43], [-4.77, 14.37, 4.46], [-0.32, 12.27, 4.37], [-1.8, 10.15, 4.43], [2.7, 8.1, 4.48], [1.22, 5.98, 4.51], [-0.29, 8.07, 4.46], [1.19, 10.18, 4.5], [2.69, 5.98, 6.62], [4.17, 8.1, 6.57], [-3.28, 14.37, 6.56], [-4.77, 12.26, 6.49], [-6.24, 14.4, 6.58], [-7.74, 12.29, 6.55], [-3.29, 10.14, 6.55], [-1.81, 12.25, 6.52], [2.7, 10.25, 6.63], [1.22, 8.1, 6.61], [-0.33, 10.13, 6.59], [-1.81, 8.02, 6.55], [2.72, 8.1, 8.73], [1.23, 6.0, 8.77], [-6.2, 12.27, 8.63], [-4.75, 14.42, 8.69], [5.68, 8.1, 8.67], [4.25, 5.97, 8.67], [-3.34, 12.26, 8.62], [-4.78, 10.11, 8.68], [-0.32, 8.05, 8.74], [1.18, 10.14, 8.75], [-0.31, 12.22, 8.68], [-1.87, 10.13, 8.65], [2.76, 10.17, 11.04], [1.22, 8.09, 10.74], [-6.16, 14.42, 10.99], [-7.7, 12.32, 10.53], [2.95, 6.08, 10.92], [4.32, 8.22, 10.77], [-3.29, 14.41, 10.98], [-4.76, 12.28, 10.74], [-0.58, 10.05, 10.93], [-1.91, 7.86, 10.79], [-3.41, 10.07, 10.99], [-1.88, 12.23, 10.52], [4.9, 6.91, 13.21], [2.57, 8.64, 13.21], [0.3, 10.44, 13.21], [-2.13, 12.11, 13.15], [-4.56, 13.78, 13.18], [2.18, 5.69, 13.21], [-0.11, 7.48, 13.21], [-2.37, 9.19, 13.22], [-4.8, 10.8, 13.18], [-7.26, 12.47, 13.15], [5.95, 8.39, 14.65], [3.54, 10.09, 14.68], [-1.75, 7.61, 14.71], [-4.12, 9.3, 14.65], [-3.57, 15.16, 14.64], [3.24, 7.1, 14.68], [0.91, 8.85, 14.69], [-1.43, 10.56, 14.66], [-3.85, 12.23, 14.64], [-6.27, 13.89, 14.65], [4.96, 6.99, 16.09], [2.58, 8.68, 16.1], [0.22, 10.4, 16.1], [-2.16, 12.1, 16.06], [-4.57, 13.76, 16.07], [2.28, 5.72, 16.1], [-0.09, 7.43, 16.1], [-2.46, 9.14, 16.09], [-4.85, 10.83, 16.07], [-7.26, 12.48, 16.06], [5.97, 8.4, 17.53], [3.58, 10.09, 17.54], [1.2, 11.8, 17.53], [-4.16, 9.28, 17.5], [-3.57, 15.17, 17.51], [3.28, 7.13, 17.54], [0.9, 8.83, 17.54], [-1.47, 10.55, 17.52], [-3.86, 12.24, 17.51], [-6.25, 13.9, 17.52], [4.97, 7.0, 18.98], [2.58, 8.68, 18.98], [0.2, 10.38, 18.97], [-2.16, 12.1, 18.94], [-4.55, 13.78, 18.97], [2.28, 5.72, 19.0], [-0.11, 7.41, 18.98], [-2.47, 9.14, 18.95], [-4.85, 10.83, 18.94], [-7.25, 12.5, 18.96], [2.68, 12.29, 7.11]]}, "run_times": ["search for forms and paths on the learned potential PET-MAD (285 atoms): 18,594 s on 16 vCPUs (AMD EPYC).", "r²SCAN relaxations of forms, paths and saddles in the DFT code, 11 runs (285 atoms): 37 to 96 s each on one H100.", "force constants on the learned potential PET-MAD, from which DFT's optimiser starts, 7 runs (285 atoms): 94 to 318 s each on 8 vCPUs (AMD EPYC, Intel Xeon).", "search for forms and paths on the learned potential PET-MAD, 11 runs (129 to 285 atoms): 3 to 672 s each on 8 vCPUs (AMD EPYC, Intel Xeon).", "r²SCAN single point, with a search for lower electronic states, in the DFT code, 15 runs (129 to 285 atoms): 40 to 111 s each on one H100.", "PBEsol stresses of the perfect crystal, for its lattice, in the DFT code (2 atoms): 5 s on 16 vCPUs (AMD EPYC).", "PBEsol single point, with a search for lower electronic states, in the DFT code, 6 runs (129 to 285 atoms): 24 to 53 s each on one H100.", "RPBE stresses of the perfect crystal, for its lattice, in the DFT code (2 atoms): 5 s on 16 vCPUs (AMD EPYC).", "RPBE single point, with a search for lower electronic states, in the DFT code, 7 runs (129 to 285 atoms): 21 to 57 s each on one H100.", "PBEsol single point, with a search for lower electronic states, in the DFT code, 2 runs (128 to 284 atoms): 22 to 133 s each on one H200.", "r²SCAN relaxations of forms, paths and saddles in the DFT code, 4 runs (129 atoms): 81 to 1,542 s each on 8 vCPUs (AMD EPYC, Intel Xeon).", "r²SCAN single point, with a search for lower electronic states, in the DFT code (128 atoms): 307 s on 16 vCPUs (AMD EPYC).", "RPBE single point, with a search for lower electronic states, in the DFT code (128 atoms): 21 s on one H200."]}